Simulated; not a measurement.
{"series": "Competing phases: a (111) superlattice of rock-salt MgO and another oxide, with 2 and 2 planes of cations in turn, stress-free", "what_changes": "that oxide", "about": "These values are gathered from the members' own records, and the series may have further members that aren't given here. A pair of members is compared in the methods that have both. The methods disagree on it if two put it in opposite orders, each by more than any stated margin, and it's otherwise too close to tell if one is within that margin. Signs are counted likewise. A percentage is null where the mean size is within the margin. Agreement between methods doesn't show that they're right.", "quantities": [{"quantity": "its energy over the compounds into which it could split, in meV per formula unit", "methods_and_checks": ["DFT in VASP at 0 K, in small ordered cells, from structures that the learned potential PET-MAD proposed. Each functional has its own relaxations, but for HSE06, which is on the r²SCAN+rVV10 structures. For such cells it has no check against measurements."], "members": [{"member": "CaO", "r²SCAN+rVV10": 192.6, "PBEsol": 159.9, "LDA": 162.8, "HSE06": 194.9}, {"member": "ZnO", "r²SCAN+rVV10": 75.1, "PBEsol": 109.6, "LDA": 105.5, "HSE06": 133.1}], "agreement": {"margin": 1.5, "all methods": {"on_each_member's_sign": {"agree": 2, "disagree": 0}, "on_each_pair's_order": {"agree": 1, "disagree": 0}}, "PBEsol against r²SCAN+rVV10": {"on_each_member's_sign": {"agree": 2, "disagree": 0}, "on_each_pair's_order": {"agree": 1, "disagree": 0}, "mean_difference": 0.9, "mean_absolute_difference_as_percent_of_the_mean_size": 25.1, "mean_absolute_difference_in_changes_between_members_as_percent_of_their_mean_size": 57.2}, "LDA against r²SCAN+rVV10": {"on_each_member's_sign": {"agree": 2, "disagree": 0}, "on_each_pair's_order": {"agree": 1, "disagree": 0}, "mean_difference": 0.3, "mean_absolute_difference_as_percent_of_the_mean_size": 22.5, "mean_absolute_difference_in_changes_between_members_as_percent_of_their_mean_size": 51.2}, "HSE06 against r²SCAN+rVV10": {"on_each_member's_sign": {"agree": 2, "disagree": 0}, "on_each_pair's_order": {"agree": 1, "disagree": 0}, "mean_difference": 30.2, "mean_absolute_difference_as_percent_of_the_mean_size": 22.5, "mean_absolute_difference_in_changes_between_members_as_percent_of_their_mean_size": 47.4}}}]}